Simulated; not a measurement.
{"material": "Cmcm YGe₃(010) on P4mm BaTiO₃(100)", "family": "metals on semiconductors and insulators", "design": {"substrate": "BaTiO3", "film": "YGe3", "fit": 1}, "method": "One abrupt interface between two stoichiometric slabs in vacuum, at 0 K, with the film strained to the substrate. Indices are on the axes of each space group's standard setting. Each crystal was relaxed beforehand in r²SCAN+rVV10 in VASP. The learned potential PET-MAD ranked its faces and endings, and with D3 chose the arrangement, and but for magnetic metals and some other magnets set the film's thinning and inner displacements and each slab's far face, which DFT holds as they are. r²SCAN+rVV10 in our DFT code (PAW, 480 eV, dipole correction) relaxed up to 6 Å on each side of the interface, and the same atoms of each slab alone, for up to three pairs of endings. The values are those of the pair with the highest work of separation less the cost of its two cuts, which is the potential's less what the bare slabs gain in DFT. Band edges are those of the unstrained bulk crystals in HSE06, plus any spin–orbit shift from r²SCAN in VASP, lined up by the atoms' potentials in each slab's middle, and followed to the interface along any field there.", "check_against_measurements": {"summary": "The barriers were compared with published measurements on 249 pairs, whatever face was measured and with a pair's two barriers related by its measured gap, and were 0.45 eV off for electrons and 0.53 for holes (root mean square), with the largest misses on wide gaps. Their differences between two substrates under one metal beat predicting none, though for electrons only narrowly without the gaps of over 5 eV, but those between two metals on one substrate didn't: they were 0.44 eV off against 0.38, though 70% of those measured at 0.2 eV or more had the right sign. The works were compared with those of 62 pairs, mostly from liquid drops on ceramics or glass and then raised by 28% (the median by which the solid metals' calculated surface energies exceed their liquids' measured surface tensions), and were 0.76 J/m² too high on average, most of all on nitrides, SiC and diamond, and their differences were worse than predicting none (1.04 against 0.54 J/m²). The dipole is unchecked. Where two metals' barriers were calculated to differ by 0.65 eV or more, the measured difference was typically a third of that, so a ranking of metals is the calculation's, and may not hold in real contacts. The 25 electron barriers that were calculated at 0.6 eV or less, with 1.5 eV or more for holes, were 0.5 eV too low on average. About a fifth of the library was added after this comparison: most of its magnets, ordered alloys and semimetals, every crystal of over 24 atoms, and those with Pr, Nd or a noble gas. Eleven electron barriers with those metals, seven of them Cr's, were then 0.77 eV off, or 0.43 without Cr on BN, which was 2.2 eV too low. Three more were stopped unfinished.", "properties": {"electron barrier": {"bar": "missed, with an error in a change of substrate of 0.63 eV, against a bar of 0.40 and 1.31 for predicting no change", "least_change_taken_as_resolved": "0.65 eV"}, "hole barrier": {"bar": "missed, with an error in a change of substrate of 0.80 eV, against a bar of 0.40 and 1.71 for predicting no change", "least_change_taken_as_resolved": "0.8 eV"}}, "failed": {"a barrier's change between two metals on one substrate": "an error of 0.44 eV, against a bar of 0.40 and 0.38 for predicting no change", "work of separation": "an error in a change of 1.04 J/m², against a bar of 0.45 and 0.54 for predicting no change"}}, "known_limit": "Against measurements of liquid metals on crystals with a gap, this method's works of separation did worse than predicting no change. They are those of ideal, clean faces, and can be many times the measured ones, above all on diamond, SiC and nitrides.", "warnings": ["Nothing tests how far the two crystals would react in time, or whether this interface could be grown. Other faces, endings or oxygen contents can give very different values."], "caution": "Some of these results are doubtful; see the notes after them.", "substrate": {"formula": "BaTiO3", "space_group": "P4mm", "lattice_lengths_A": [3.976, 3.976, 4.038], "face": "(100)", "cells_in_the_ending": 1, "outer_planes_before_relaxing": "TiO₂, BaO at 2.0 Å", "on_the_relaxed_bare_face": "each element's outermost atom lies at a depth of 0.0 Å for O, 0.1 Å for Ti and 1.9 Å for Ba", "hse06_gap_eV": 3.28, "r2scan_rvv10_gap_without_spin_orbit_coupling_eV": 2.21, "spin_orbit_coupling_included": true, "bare_ionisation_energy_eV": 7.45, "bare_electron_affinity_eV": 4.16}, "film": {"formula": "YGe3", "space_group": "Cmcm", "lattice_lengths_A": [3.998, 21.045, 3.886], "face": "(010)", "cells_in_the_ending": 1, "outer_planes_before_relaxing": "Y, Ge at 1.0 Å, Ge at 2.6 Å", "on_the_relaxed_bare_face": "each element's outermost atom lies at a depth of 0.0 Å for Y and 0.5 Å for Ge", "note": "The lattice lengths are the unstrained crystal's, and the bare levels the strained film's.", "bare_work_function_eV": 2.64}, "fit": "1 cell of YGe₃(010) on 1 of BaTiO₃(100), with [001] along [010], in 16.1 Å² and 41 atoms; the film is strained by +2.3% and +1.0% in the plane and −0.9% along its normal", "values": {"electron_barrier_eV": 0.06, "hole_barrier_eV": 3.22, "work_of_separation_J_per_m2": 3.39, "shortest_distance_across_A": 2.43, "interface_dipole_eV": -1.58}, "standard_errors": {"electron_barrier_eV": 0.2, "hole_barrier_eV": 0.2, "interface_dipole_eV": 0.2}, "definitions": {"electron_barrier_eV": "The substrate's conduction edge less the Fermi level.", "hole_barrier_eV": "The Fermi level less the substrate's valence edge.", "work_of_separation_J_per_m2": "The energy to part the interface into two relaxed slabs, with the film still strained.", "shortest_distance_across_A": "The shortest distance between an atom of the substrate and one of the film.", "interface_dipole_eV": "How far joining raises the film's levels against the substrate's, from where a common vacuum level puts them.", "standard_errors": "Rough allowances for tied endings, a field in a slab, charge in r²SCAN's bands or a semimetal's gap on the k-mesh. They aren't statistical, and leave out the method's own error."}, "search": ["the learned potential PET-MAD, with D3's dispersion, relaxed 48 placings of 6 pairs of endings, and has a work of separation of 3.56 J/m² for this one", "BaTiO₃ ends, before relaxing and in one cell of its face, in TiO₂, BaO at 2.0 Å", "YGe₃ ends, before relaxing and in one cell of its face, in Y, Ge at 1.0 Å, Ge at 2.6 Å"], "other_endings": [], "bonding": "shortest distance across 2.43 Å (Y–O, the film's atom first); contacts within 1.17 times their covalent radii and 0.7 Å of both atoms' shortest: Y–O 24.9 per nm² at 2.43–2.48 Å, Ge–Ti 6.2 per nm² at 2.81 Å", "structure": {"cell_A": [[3.976, 0.0, 0.0], [0.0, 4.038, 0.0], [0.0, 0.0, 51.2]], "symbols": "Ba O Ti O O Ba O Ti O O Ba O Ti O O Ba O Ti O O Ba O Ti O O Ge Ge Ge Ge Y Ge Ge Y Ge Ge Ge Ge Y Ge Ge Y", "substrate_atoms": 25, "positions_from_the_learned_potential_A": [[0.01, 0.02, 6.55], [1.98, 1.97, 6.51], [2.0, 2.07, 8.4], [1.99, 3.97, 8.41], [3.97, 1.98, 8.42], [0.0, 0.01, 10.46], [1.99, 1.97, 10.45], [1.99, 2.09, 12.42], [1.99, 3.95, 12.42], [0.0, 1.97, 12.42], [0.0, 0.01, 14.4], [1.99, 1.97, 14.4], [1.99, 2.09, 16.39], [1.99, 3.95, 16.39], [0.0, 1.97, 16.39], [0.0, 0.01, 18.38], [1.99, 1.97, 18.38], [1.98, 2.03, 20.3], [1.99, 3.99, 20.39], [0.0, 1.99, 20.4], [3.98, 4.02, 22.27], [1.99, 1.99, 22.42], [1.99, 1.99, 24.33], [1.99, 4.01, 24.48], [0.0, 1.99, 24.54], [3.96, 2.0, 44.69], [1.98, 4.02, 44.67], [0.0, 2.01, 42.21], [1.97, 4.02, 42.16], [1.98, 2.0, 39.92], [3.97, 4.02, 38.98], [1.98, 4.02, 37.38], [3.97, 2.0, 36.45], [3.97, 4.02, 34.22], [1.98, 2.0, 34.18], [3.97, 4.02, 31.75], [1.98, 2.0, 31.71], [1.99, 4.02, 29.5], [0.0, 2.0, 28.61], [1.99, 1.99, 27.08], [3.98, 4.01, 25.98]], "relaxed_positions_A": [[0.01, 0.02, 6.55], [1.98, 1.97, 6.51], [2.0, 2.07, 8.4], [1.99, 3.97, 8.41], [3.97, 1.98, 8.42], [0.0, 0.01, 10.46], [1.99, 1.97, 10.45], [1.99, 2.09, 12.42], [1.99, 3.95, 12.42], [0.0, 1.97, 12.42], [0.0, 0.01, 14.4], [1.99, 1.97, 14.4], [1.99, 2.09, 16.39], [1.99, 3.95, 16.39], [0.0, 1.97, 16.39], [0.0, 0.01, 18.38], [1.99, 1.97, 18.38], [1.99, 2.02, 20.32], [1.99, 4.0, 20.39], [-0.0, 1.99, 20.41], [3.98, 4.02, 22.27], [1.99, 2.0, 22.45], [1.99, 1.99, 24.33], [1.99, 4.01, 24.47], [0.0, 1.99, 24.6], [3.97, 2.0, 44.8], [1.99, 4.02, 44.78], [0.01, 2.0, 42.32], [1.97, 4.01, 42.27], [1.99, 2.0, 40.03], [3.98, 4.01, 39.09], [1.99, 4.01, 37.49], [3.98, 2.0, 36.55], [3.98, 4.01, 34.33], [1.99, 1.99, 34.29], [3.98, 4.01, 31.86], [1.99, 2.0, 31.82], [1.99, 4.01, 29.61], [0.0, 1.99, 28.66], [1.99, 1.99, 27.14], [3.98, 4.01, 25.96]], "largest_force_eV_per_A": 0.022}, "notes_on_the_results": {"warnings": ["The Fermi level has reached r²SCAN's own conduction band, whose carriers hold it back, so the barriers are less sure. The edges are read just behind the relaxed atoms."]}, "run_times": ["structure search with the learned potential PET-MAD and D3 (41 atoms): 113 s on 16 vCPUs (AMD EPYC).", "r²SCAN+rVV10 potentials and edges of a bulk crystal in our DFT code (5 atoms): 7 s on 16 vCPUs (Intel Xeon).", "HSE06 band edges of a bulk crystal in our DFT code (5 atoms): 14 s on 16 vCPUs (Intel Xeon).", "r²SCAN+rVV10 relaxation of a slab in our DFT code, 3 runs (16 to 41 atoms): 19 to 100 s each on 16 vCPUs (AMD EPYC, Intel Xeon).", "r²SCAN+rVV10 single point of a slab in our DFT code, 2 runs (25 to 41 atoms): 30 to 92 s each on 16 vCPUs (AMD EPYC, Intel Xeon).", "r²SCAN+rVV10 single point of a slab in our DFT code (16 atoms): 60 s on 16 vCPUs (Intel Xeon)."]}